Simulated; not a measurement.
{"formula": "Nb3CoAl2C", "space_group": "Fd-3m", "property": "Bader charges", "method": {"name": "r²SCAN, with Bader's analysis of the density", "program": "our DFT code", "known_error": "In our tests on over 100 crystals, our DFT code's and VASP's mean charges of an element differed by 0.01 e in the median, and by about 0.3 e at most, in perchlorates, where our DFT code's match a calculation with all the electrons."}, "notes": ["A Bader charge is not an oxidation state: in a salt it's usually smaller, and in an alloy it also counts how the atoms share the space.", "Our own script averages the atoms' charges, and gives any maximum of the density on a bond between two like atoms of a non-metal or metalloid to those atoms.", "Electrons between the atoms, as in an electride, count as an atom's unless the density has a maximum there."], "caution": "The crystal's structure or ground state is in some doubt; see the notes after the results.", "values": {"mean_charges_e": {"Nb": 1.0, "Co": -2.8, "Al": 0.88, "C": -1.96}, "mean_basin_volumes_Å3": {"Nb": 14.7, "Co": 22.4, "Al": 9.9, "C": 11.3}}, "structure": {"origin_choice": 2, "cell": {"a": 11.595}, "sites": [["Nb", "48f", 0.4354, 0.125, 0.125], ["Co", "16c", 0, 0, 0], ["Al", "32e", 0.2065, 0.2065, 0.2065], ["C", "16d", 0.5, 0.5, 0.5]], "relaxed_in": "r²SCAN", "starting_structure": "a guess, made by putting other elements into another crystal's structure, and relaxing or resizing it with learned potentials"}, "ground_state": {"method": "r²SCAN", "program": "our DFT code", "energy_above_hull_meV_per_atom": 0, "magnetic_order": "ferromagnetic", "kind_of_order_is_decided_in_this_method": false}, "notes_on_the_results": {"notes": ["The remaining notes are on the crystal's structure and ground state.", "The magnetic order is undecided, since the lowest states are too close to rank with confidence. DFT often gives a metal weak moments that the real one lacks, so this one's may not be real."]}, "run_times": {"this_property": ["Our DFT code, r²SCAN single point with Bader charges (28 atoms, 6×6×6 k-mesh, spin-polarised): 82 s on 16 vCPUs (Intel Xeon)."]}}